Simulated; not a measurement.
{"series": "Guests on P's site in GaAl3P4 (P-43m)", "what_changes": "the guest", "about": "These values are gathered from the members' own records, and the series may have further members that aren't given here. A pair of members is compared in the methods that have both. The methods disagree on it if two put it in opposite orders, each by more than any stated margin, and it's otherwise too close to tell if one is within that margin. Signs are counted likewise. A percentage is null where the mean size is within the margin. Agreement between methods doesn't show that they're right.", "quantities": [{"quantity": "the donor level, at which it stops being positive, in eV below the conduction-band bottom", "methods_and_checks": ["Each member is one guest atom in a supercell at one k-point, corrected for the cell's size, and usually by a larger cell in r²SCAN, which in narrow gaps has four. With VASP its structures were searched for in PBEsol and relaxed in r²SCAN, with rVV10 where that is named. The hybrids HSE06 and DD-RSH-CAM, in our DFT code, start mainly from those and from each other's, and r²SCAN's levels are set against HSE06's band edges, so the three aren't independent. Spin–orbit coupling is left out. Where an element has several sites, members may be on different ones. A value that isn't settled is left out, and the members' own records have further doubts. On 104 measured levels r²SCAN was 14% of the gap off on average, which passed our mark. It missed on 3d metals on a site and in Ge. On 105 measured levels HSE06 was 13% of the gap off on average, which passed our mark. It missed on 3d metals on a site, on interstitials and in Ge. On 98 measured levels DD-RSH-CAM was 16% of the gap off on average, which passed our mark. It missed on 3d metals on a site, on interstitials, in Ge, on single acceptors, on interstitial hydrogen and on 3d metals. The tests of the method as it's run here weren't blind: the calculation, and our rules for which values count, were refined after results on those cases had been seen, though nothing was fitted to them. In earlier blind tests against measurement, all three passed our mark on hydrogen and missed it on single donors, and r²SCAN passed it on 3d metals and missed it on single acceptors. A level in the gap is never negative, so the tally of signs says nothing here."], "members": [{"member": "H", "note": "It is (+2/0) in each method.", "r²SCAN": 1.26, "HSE06": 1.27, "DD-RSH-CAM": 1.34}, {"member": "B", "note": "None was found in HSE06.", "r²SCAN": 2.23, "DD-RSH-CAM": 2.33}, {"member": "C", "note": "None was found in each method."}, {"member": "N", "note": "None was found in each method."}, {"member": "O", "note": "It isn't settled in r²SCAN.", "HSE06": 0.66, "DD-RSH-CAM": 0.74}, {"member": "F", "note": "It is (+2/0) in each method.", "r²SCAN": 1.23, "HSE06": 1.23, "DD-RSH-CAM": 1.32}, {"member": "Si", "r²SCAN": 2.05, "HSE06": 2.13, "DD-RSH-CAM": 2.15}, {"member": "S", "note": "A hydrogen-like model gives it in each method.", "r²SCAN": 0.15, "HSE06": 0.15, "DD-RSH-CAM": 0.15}, {"member": "Cl", "note": "A spread carrier makes it less sure in HSE06. It isn't settled in DD-RSH-CAM.", "r²SCAN": 0.41, "HSE06": 0.37}, {"member": "Ge", "note": "It isn't settled in r²SCAN.", "HSE06": 2.07, "DD-RSH-CAM": 2.09}, {"member": "As", "note": "None was found in each method."}, {"member": "Se", "note": "A hydrogen-like model gives it in each method.", "r²SCAN": 0.15, "HSE06": 0.15, "DD-RSH-CAM": 0.15}, {"member": "Br", "note": "A spread carrier makes it less sure in HSE06. It isn't settled in r²SCAN and DD-RSH-CAM.", "HSE06": 0.45}, {"member": "Sn", "note": "It isn't settled in r²SCAN.", "HSE06": 1.8, "DD-RSH-CAM": 1.82}, {"member": "Sb", "note": "None was found in each method."}, {"member": "Te", "note": "A hydrogen-like model gives it in each method.", "r²SCAN": 0.15, "HSE06": 0.15, "DD-RSH-CAM": 0.15}, {"member": "I", "note": "It is (+2/0) in r²SCAN and HSE06. It isn't settled in DD-RSH-CAM.", "r²SCAN": 0.5, "HSE06": 0.48}, {"member": "Bi", "r²SCAN": 1.99, "HSE06": 2.12, "DD-RSH-CAM": 2.15}], "agreement": {"margin": 0.05, "all methods": {"on_each_member's_sign": {"agree": 13, "disagree": 0}, "on_each_pair's_order": {"agree": 61, "disagree": 0, "too_close_to_tell": 6}}, "DD-RSH-CAM against HSE06": {"on_each_member's_sign": {"agree": 10, "disagree": 0}, "on_each_pair's_order": {"agree": 39, "disagree": 0, "too_close_to_tell": 6}, "mean_difference": 0.033, "mean_absolute_difference_as_percent_of_the_mean_size": 2.8, "mean_absolute_difference_in_changes_between_members_as_percent_of_their_mean_size": 3.9}, "r²SCAN against HSE06": {"on_each_member's_sign": {"agree": 9, "disagree": 0}, "on_each_pair's_order": {"agree": 31, "disagree": 0, "too_close_to_tell": 5}, "mean_difference": -0.0178, "mean_absolute_difference_as_percent_of_the_mean_size": 3.5, "mean_absolute_difference_in_changes_between_members_as_percent_of_their_mean_size": 5.9}}}, {"quantity": "the acceptor level, at which it turns negative, in eV above the valence-band top", "methods_and_checks": ["Each member is one guest atom in a supercell at one k-point, corrected for the cell's size, and usually by a larger cell in r²SCAN, which in narrow gaps has four. With VASP its structures were searched for in PBEsol and relaxed in r²SCAN, with rVV10 where that is named. The hybrids HSE06 and DD-RSH-CAM, in our DFT code, start mainly from those and from each other's, and r²SCAN's levels are set against HSE06's band edges, so the three aren't independent. Spin–orbit coupling is left out. Where an element has several sites, members may be on different ones. A value that isn't settled is left out, and the members' own records have further doubts. On 104 measured levels r²SCAN was 14% of the gap off on average, which passed our mark. It missed on 3d metals on a site and in Ge. On 105 measured levels HSE06 was 13% of the gap off on average, which passed our mark. It missed on 3d metals on a site, on interstitials and in Ge. On 98 measured levels DD-RSH-CAM was 16% of the gap off on average, which passed our mark. It missed on 3d metals on a site, on interstitials, in Ge, on single acceptors, on interstitial hydrogen and on 3d metals. The tests of the method as it's run here weren't blind: the calculation, and our rules for which values count, were refined after results on those cases had been seen, though nothing was fitted to them. In earlier blind tests against measurement, all three passed our mark on hydrogen and missed it on single donors, and r²SCAN passed it on 3d metals and missed it on single acceptors. A level in the gap is never negative, so the tally of signs says nothing here."], "members": [{"member": "H", "r²SCAN": 2.12, "HSE06": 2.16, "DD-RSH-CAM": 2.25}, {"member": "B", "note": "It isn't settled in r²SCAN.", "HSE06": 0.55, "DD-RSH-CAM": 0.68}, {"member": "C", "note": "A hydrogen-like model gives it in each method.", "r²SCAN": 0.12, "HSE06": 0.12, "DD-RSH-CAM": 0.12}, {"member": "N", "note": "None was found in each method."}, {"member": "O", "note": "It isn't settled in r²SCAN.", "HSE06": 1.79, "DD-RSH-CAM": 1.87}, {"member": "F", "note": "It is (0/−2) in DD-RSH-CAM. None was found in HSE06. None is counted, though there may be one, in r²SCAN.", "DD-RSH-CAM": 2.41}, {"member": "Si", "r²SCAN": 0.74, "HSE06": 0.64, "DD-RSH-CAM": 0.74}, {"member": "S", "note": "None is counted, though there may be one, in each method."}, {"member": "Cl", "note": "None is counted, though there may be one, in r²SCAN and HSE06. It isn't settled in DD-RSH-CAM."}, {"member": "Ge", "note": "It rests on a trapped carrier's orbital in r²SCAN.", "r²SCAN": 0.82, "HSE06": 0.73, "DD-RSH-CAM": 0.84}, {"member": "As", "note": "None was found in each method."}, {"member": "Se", "note": "None is counted, though there may be one, in each method."}, {"member": "Br", "note": "None is counted, though there may be one, in HSE06. It isn't settled in r²SCAN and DD-RSH-CAM."}, {"member": "Sn", "note": "It rests on a trapped carrier's orbital in r²SCAN.", "r²SCAN": 1.13, "HSE06": 1.06, "DD-RSH-CAM": 1.18}, {"member": "Sb", "note": "None was found in each method."}, {"member": "Te", "note": "None is counted, though there may be one, in each method."}, {"member": "I", "note": "None is counted, though there may be one, in r²SCAN and HSE06. It isn't settled in DD-RSH-CAM."}, {"member": "Bi", "note": "None was found in each method."}], "agreement": {"margin": 0.05, "all methods": {"on_each_member's_sign": {"agree": 7, "disagree": 0}, "on_each_pair's_order": {"agree": 21, "disagree": 0}}, "HSE06 against DD-RSH-CAM": {"on_each_member's_sign": {"agree": 7, "disagree": 0}, "on_each_pair's_order": {"agree": 21, "disagree": 0}, "mean_difference": -0.09, "mean_absolute_difference_as_percent_of_the_mean_size": 8.2, "mean_absolute_difference_in_changes_between_members_as_percent_of_their_mean_size": 5.3}, "r²SCAN against DD-RSH-CAM": {"on_each_member's_sign": {"agree": 5, "disagree": 0}, "on_each_pair's_order": {"agree": 10, "disagree": 0}, "mean_difference": -0.04, "mean_absolute_difference_as_percent_of_the_mean_size": 3.9, "mean_absolute_difference_in_changes_between_members_as_percent_of_their_mean_size": 6.6}}}, {"quantity": "formation energy from the elements at 0 K, with the Fermi level in mid-gap, in eV", "methods_and_checks": ["The guest comes from its element at 0 K, and any atom that it replaces returns to its own, so no compound limits their chemical potentials. The Fermi level is in the middle of HSE06's gap, and each method has its own lowest charge there. The elements have r²SCAN's structures and magnetic orders in each method, but for weak moments and moves worth under 0.05 eV, and any change that r²SCAN found in a larger supercell is added in each. Unless it's noted otherwise, the r²SCAN and rev-vdW-DF2 values are VASP's, shifted by our DFT code's difference from it on single points in r²SCAN. The HSE06 value comes from the same code and supercells as its levels, with no dispersion forces. The rev-vdW-DF2 value comes from single points in VASP on r²SCAN's structures and spins, at each charge within 0.5 eV of the lowest in r²SCAN. HSE06's and rev-vdW-DF2's formation energies haven't been checked against measurements."], "members": [{"member": "H", "r²SCAN": 3.75, "HSE06": 3.74, "rev-vdW-DF2": 3.24}, {"member": "B", "r²SCAN": 3.73, "HSE06": 3.8}, {"member": "C", "r²SCAN": 2.26, "HSE06": 2.37, "rev-vdW-DF2": 1.93}, {"member": "N", "r²SCAN": 0.24, "HSE06": 0.47, "rev-vdW-DF2": -0.08}, {"member": "O", "HSE06": -1.62}, {"member": "F", "r²SCAN": -1.12, "HSE06": -0.96, "rev-vdW-DF2": -1.38}, {"member": "Si", "r²SCAN": 2.43, "HSE06": 2.4, "rev-vdW-DF2": 2.17}, {"member": "S", "r²SCAN": -0.59, "HSE06": -0.54, "rev-vdW-DF2": -0.59}, {"member": "Cl", "r²SCAN": 0.73, "HSE06": 0.89, "rev-vdW-DF2": 0.64}, {"member": "Ge", "r²SCAN": 2.23, "HSE06": 2.24, "rev-vdW-DF2": 2.04}, {"member": "As", "r²SCAN": 0.26, "HSE06": 0.26, "rev-vdW-DF2": 0.3}, {"member": "Se", "r²SCAN": -0.3, "HSE06": -0.31, "rev-vdW-DF2": -0.19}, {"member": "Br", "HSE06": 1.27}, {"member": "Sn", "r²SCAN": 3.27, "HSE06": 3.23, "rev-vdW-DF2": 3.01}, {"member": "Sb", "r²SCAN": 1.4, "HSE06": 1.34, "rev-vdW-DF2": 1.44}, {"member": "Te", "r²SCAN": 0.69, "HSE06": 0.62, "rev-vdW-DF2": 0.8}, {"member": "I", "r²SCAN": 2.04, "HSE06": 1.98, "rev-vdW-DF2": 2.02}, {"member": "Bi", "r²SCAN": 2.19, "HSE06": 2.1, "rev-vdW-DF2": 2.16}], "agreement": {"margin": 0.1, "all methods": {"on_each_member's_sign": {"agree": 15, "disagree": 0, "too_close_to_tell": 1}, "on_each_pair's_order": {"agree": 110, "disagree": 5, "too_close_to_tell": 5}}, "r²SCAN against HSE06": {"on_each_member's_sign": {"agree": 16, "disagree": 0}, "on_each_pair's_order": {"agree": 113, "disagree": 0, "too_close_to_tell": 7}, "mean_difference": -0.0263, "mean_absolute_difference_as_percent_of_the_mean_size": 4.3, "mean_absolute_difference_in_changes_between_members_as_percent_of_their_mean_size": 6.2}, "rev-vdW-DF2 against HSE06": {"on_each_member's_sign": {"agree": 14, "disagree": 0, "too_close_to_tell": 1}, "on_each_pair's_order": {"agree": 96, "disagree": 5, "too_close_to_tell": 4}, "mean_difference": -0.155, "mean_absolute_difference_as_percent_of_the_mean_size": 14.5, "mean_absolute_difference_in_changes_between_members_as_percent_of_their_mean_size": 17.3}}}, {"quantity": "its charge with the Fermi level in mid-gap", "methods_and_checks": ["Each member is one guest atom in a supercell at one k-point, corrected for the cell's size, and usually by a larger cell in r²SCAN, which in narrow gaps has four. With VASP its structures were searched for in PBEsol and relaxed in r²SCAN, with rVV10 where that is named. The hybrids HSE06 and DD-RSH-CAM, in our DFT code, start mainly from those and from each other's, and r²SCAN's levels are set against HSE06's band edges, so the three aren't independent. Spin–orbit coupling is left out. Where an element has several sites, members may be on different ones. A value that isn't settled is left out, and the members' own records have further doubts. On 104 measured levels r²SCAN was 14% of the gap off on average, which passed our mark. It missed on 3d metals on a site and in Ge. On 105 measured levels HSE06 was 13% of the gap off on average, which passed our mark. It missed on 3d metals on a site, on interstitials and in Ge. On 98 measured levels DD-RSH-CAM was 16% of the gap off on average, which passed our mark. It missed on 3d metals on a site, on interstitials, in Ge, on single acceptors, on interstitial hydrogen and on 3d metals. The tests of the method as it's run here weren't blind: the calculation, and our rules for which values count, were refined after results on those cases had been seen, though nothing was fitted to them. In earlier blind tests against measurement, all three passed our mark on hydrogen and missed it on single donors, and r²SCAN passed it on 3d metals and missed it on single acceptors. In the tallies, a charge of 0 or two equal charges count as too close to tell."], "members": [{"member": "H", "r²SCAN": 0.0, "HSE06": 0.0, "DD-RSH-CAM": 0.0}, {"member": "B", "r²SCAN": -1.0, "HSE06": -1.0, "DD-RSH-CAM": -1.0}, {"member": "C", "r²SCAN": -1.0, "HSE06": -1.0, "DD-RSH-CAM": -1.0}, {"member": "N", "r²SCAN": 0.0, "HSE06": 0.0, "DD-RSH-CAM": 0.0}, {"member": "O", "HSE06": 1.0, "DD-RSH-CAM": 1.0}, {"member": "F", "r²SCAN": 0.0, "HSE06": 0.0, "DD-RSH-CAM": 0.0}, {"member": "Si", "r²SCAN": -1.0, "HSE06": -1.0, "DD-RSH-CAM": -1.0}, {"member": "S", "r²SCAN": 1.0, "HSE06": 1.0, "DD-RSH-CAM": 1.0}, {"member": "Cl", "r²SCAN": 2.0, "HSE06": 2.0}, {"member": "Ge", "r²SCAN": -1.0, "HSE06": -1.0, "DD-RSH-CAM": -1.0}, {"member": "As", "r²SCAN": 0.0, "HSE06": 0.0, "DD-RSH-CAM": 0.0}, {"member": "Se", "r²SCAN": 1.0, "HSE06": 1.0, "DD-RSH-CAM": 1.0}, {"member": "Br", "HSE06": 2.0}, {"member": "Sn", "r²SCAN": -1.0, "HSE06": -1.0, "DD-RSH-CAM": -1.0}, {"member": "Sb", "r²SCAN": 0.0, "HSE06": 0.0, "DD-RSH-CAM": 0.0}, {"member": "Te", "r²SCAN": 1.0, "HSE06": 1.0, "DD-RSH-CAM": 1.0}, {"member": "I", "r²SCAN": 2.0, "HSE06": 2.0}, {"member": "Bi", "r²SCAN": 0.0, "HSE06": 0.0, "DD-RSH-CAM": 0.0}], "agreement": {"all methods": {"on_each_member's_sign": {"agree": 11, "disagree": 0, "too_close_to_tell": 6}, "on_each_pair's_order": {"agree": 102, "disagree": 0, "too_close_to_tell": 32}}, "r²SCAN against HSE06": {"on_each_member's_sign": {"agree": 10, "disagree": 0, "too_close_to_tell": 6}, "on_each_pair's_order": {"agree": 91, "disagree": 0, "too_close_to_tell": 29}, "mean_difference": 0.0, "mean_absolute_difference_as_percent_of_the_mean_size": 0.0, "mean_absolute_difference_in_changes_between_members_as_percent_of_their_mean_size": 0.0}, "DD-RSH-CAM against HSE06": {"on_each_member's_sign": {"agree": 9, "disagree": 0, "too_close_to_tell": 6}, "on_each_pair's_order": {"agree": 74, "disagree": 0, "too_close_to_tell": 31}, "mean_difference": 0.0, "mean_absolute_difference_as_percent_of_the_mean_size": 0.0, "mean_absolute_difference_in_changes_between_members_as_percent_of_their_mean_size": 0.0}}}, {"quantity": "the distance from the guest to its nearest atom at that charge, in Å", "methods_and_checks": ["It is VASP's, in the first supercell, after a search in PBEsol, and wasn't checked against measurement. Each functional relaxes from the last one's structure, and stops once it's predicted to gain under 8 meV more (16 in r²SCAN, after its first step), so distances may be a few hundredths of an Å off its own minimum, or still the last one's."], "members": [{"member": "H", "r²SCAN": 1.8}, {"member": "B", "r²SCAN": 2.08}, {"member": "C", "r²SCAN": 2.0}, {"member": "N", "r²SCAN": 1.99}, {"member": "F", "r²SCAN": 1.86}, {"member": "Si", "r²SCAN": 2.35}, {"member": "S", "r²SCAN": 2.41}, {"member": "Cl", "r²SCAN": 2.54}, {"member": "Ge", "r²SCAN": 2.38}, {"member": "As", "r²SCAN": 2.43}, {"member": "Se", "r²SCAN": 2.5}, {"member": "Sn", "r²SCAN": 2.51}, {"member": "Sb", "r²SCAN": 2.56}, {"member": "Te", "r²SCAN": 2.64}, {"member": "I", "r²SCAN": 2.75}, {"member": "Bi", "r²SCAN": 2.61}]}]}